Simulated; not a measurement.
{"title": "Diffusion of F through θ-TaN, as an interstitial", "series": ["F in conducting nitrides, between the sites", "Light impurities in θ-TaN, between the sites"], "method": "Plane-wave PAW DFT in VASP 6.6.1, in a neutral periodic cell of the ideal crystal, of fixed size, with no spin–orbit coupling. The supercells have no spin, though PBEsol tested the guest's main structures for a moment. The learned potentials PET-OMat-S 1.0 and PET-MAD-S 1.6 proposed structures and shaped the optimiser's steps, and give none of the values. r²SCAN relaxed them with quicker settings: a coarse 2×2×2 k-mesh, a smearing of 0.2 eV, a cutoff of 400 eV, and softer PAW datasets, some with fewer semicore shells. Those also gave the guest's force constants, by central differences with the host held still. Its final energies are single points at 500 eV, with the recommended or harder datasets, on a 5×5×5 mesh in the coarse mesh's density (Harris's energy), extrapolated from a smearing of 0.1 eV to none. For those each structure was given any symmetry that it had within 0.1 Å, and stretched to those datasets' lattice, which was relaxed at 800 eV. r²SCAN+rVV10, PBEsol and RPBE gave single points at those structures on the coarse mesh, stretched to each one's own lattice (for r²SCAN+rVV10 only to first order, by the pressure), and take r²SCAN's correction for the mesh and its force constants. Each relaxed its own gases and elements.", "search": "Between them the potentials found 12 forms and tried 39 paths. r²SCAN's runs on those that could matter numbered 11 for single points, 1 for relaxations and 3 for searches for saddles. Each new saddle that converged was followed down to its ends. Twenty random cases were searched again, harder and from another seed but with the same potentials. They gave no path that was over 0.02 eV (1%) lower. The guest may push out a host atom that stays near, but the crystal has no other defect. In a real film, grain boundaries are often much faster than the lattice.", "definitions": "A migration barrier is the highest saddle of the lowest path found on which the guest can travel without end in those directions, over its lowest form. Directions are on the conventional cell's three axes. The diffusivity is a lone interstitial's, from harmonic transition-state theory for each hop found, summed over the crystal's network of them. It counts only the guest's own vibrations, and leaves out the host's, tunnelling, recrossing, expansion, melting and changes of phase. The theory fails where a barrier is under a few kT, and an error of 0.1 eV is 0.75 decades at 400 °C. The activation energy and D₀ are those of the tangent to ln D against 1/kT. The permeability is the interstitials' steady flux times a film's thickness, with 1 bar of each named gas on one side and no guest on the other. It assumes a dilute solution, surfaces in equilibrium with the gases, and that no compound of the guest forms, so under a reactive gas it's only a coefficient, to be scaled down to the guest's real activity. A relaxation volume is the defect's swelling of the crystal at a fixed shape: the rise in the cell's pressure times its volume, over the bulk modulus for an even scaling of the perfect crystal. A free crystal's can differ much where the crystal is anisotropic or its atoms shift under pressure, and a small one even in sign. The strain energy is roughly what the even swelling would release, and hasn't been taken off.", "known_errors": "We found no sound measurement for this sort of guest and host, so these values are unchecked. In tests, a still finer mesh moved barriers by up to 0.04 eV (3%) in eight cases, harder datasets at 600 eV by up to 0.01 eV (1%) in six, and a self-consistent density by as much in five. The fine mesh's own correction can be 0.2 eV (about 10%), so the path that the coarse one chose may not be quite the lowest. The cell's size wasn't tested. Relaxation volumes come from the coarse mesh, and were up to 12% off for five interstitials, and probably about 20% for copper's vacancy, though one doubtful test gave 50%. A hop that seemed to lie well under the highest had only one single point, which can miss its top.", "doubts": ["Some of these results are doubtful; see the notes after them."], "host": {"name": "θ-TaN", "structure": "WC type", "space_group": "P-6m2 (187)", "r²SCAN lattice constants, Å": [2.94, 2.94, 2.888], "r²SCAN bulk modulus, under a uniform stretch with no relaxation, GPa": 361, "supercell": "128 sites, about 12 Å or more from their images", "formation energy, eV per atom": {"r²SCAN": -1.31, "r²SCAN+rVV10": -1.39, "PBEsol": -1.33, "RPBE": -0.95}, "r²SCAN mean Bader charges, e": {"Ta": 1.62, "N": -1.62}}, "traps": "In r²SCAN, the N vacancy binds this guest by 3.29 eV. In r²SCAN, the Ta vacancy binds this guest by 3.44 eV. Such traps lower the effective diffusivity, but not the steady permeation by interstitials.", "values": {"migration barrier along [0 0 1], eV": {"static": {"r²SCAN": 3.83, "r²SCAN+rVV10": 3.8, "PBEsol": 3.24, "RPBE": 3.34}, "with zero-point energies": {"r²SCAN": 3.79, "r²SCAN+rVV10": 3.76, "PBEsol": 3.2, "RPBE": 3.31}}, "migration barrier in all three dimensions, eV": {"static": {"r²SCAN": 4.91, "r²SCAN+rVV10": 4.92, "PBEsol": 4.4, "RPBE": 4.31}, "with zero-point energies": {"r²SCAN": 4.87, "r²SCAN+rVV10": 4.88, "PBEsol": 4.36, "RPBE": 4.27}}, "agreement": "r²SCAN, r²SCAN+rVV10, PBEsol and RPBE put the lowest static barrier from 3.24 to 3.83 eV, a spread of 15% of r²SCAN's value.", "diffusivity in the fastest direction": {"direction, in r²SCAN at 400 °C": "along [0 0 1]", "log₁₀ D, with D in m²/s": {"100 °C": {"r²SCAN": -57.5, "r²SCAN+rVV10": -57.1, "PBEsol": -49.5, "RPBE": -50.9}, "400 °C": {"r²SCAN": -34.5, "r²SCAN+rVV10": -34.3, "PBEsol": -30.1, "RPBE": -30.9}, "800 °C": {"r²SCAN": -23.9, "r²SCAN+rVV10": -23.7, "PBEsol": -21.1, "RPBE": -21.6}}, "activation energy at 400 °C, eV": {"r²SCAN": 3.82, "r²SCAN+rVV10": 3.79, "PBEsol": 3.23, "RPBE": 3.33}, "log₁₀ D₀ at 400 °C, with D₀ in m²/s": {"r²SCAN": -5.9, "r²SCAN+rVV10": -5.9, "PBEsol": -5.9, "RPBE": -5.9}}, "diffusivity in the slowest direction": {"direction, in r²SCAN at 400 °C": "within the (0 0 1) plane", "log₁₀ D, with D in m²/s": {"100 °C": {"r²SCAN": -72.1, "r²SCAN+rVV10": -72.2, "PBEsol": -65.2, "RPBE": -64.0}, "400 °C": {"r²SCAN": -42.7, "r²SCAN+rVV10": -42.7, "PBEsol": -38.8, "RPBE": -38.1}, "800 °C": {"r²SCAN": -29.0, "r²SCAN+rVV10": -29.0, "PBEsol": -26.6, "RPBE": -26.1}}, "activation energy at 400 °C, eV": {"r²SCAN": 4.9, "r²SCAN+rVV10": 4.91, "PBEsol": 4.39, "RPBE": 4.3}, "log₁₀ D₀ at 400 °C, with D₀ in m²/s": {"r²SCAN": -6.0, "r²SCAN+rVV10": -6.0, "PBEsol": -6.0, "RPBE": -6.0}}, "log₁₀ of the permeability in the fastest direction, in atoms m⁻¹ s⁻¹": {"under F₂": {"100 °C": {"r²SCAN": -46.2, "r²SCAN+rVV10": -45.0, "PBEsol": -43.7, "RPBE": -48.7}, "400 °C": {"r²SCAN": -17.7, "r²SCAN+rVV10": -17.0, "PBEsol": -16.3, "RPBE": -19.1}, "800 °C": {"r²SCAN": -4.4, "r²SCAN+rVV10": -4.0, "PBEsol": -3.5, "RPBE": -5.3}}, "under HF and H₂": {"100 °C": {"r²SCAN": -83.7, "r²SCAN+rVV10": -82.4, "PBEsol": -80.8, "RPBE": -84.4}, "400 °C": {"r²SCAN": -38.6, "r²SCAN+rVV10": -37.9, "PBEsol": -37.0, "RPBE": -39.0}, "800 °C": {"r²SCAN": -17.6, "r²SCAN+rVV10": -17.2, "PBEsol": -16.6, "RPBE": -17.9}}}}, "the lowest form, in r²SCAN": {"form": "The guest lies 1.7 Å from the nearest site, which is one of Ta.", "guest's nearest atoms' distances, Å": {"Ta": [1.91, 1.91, 1.91], "N": [2.32, 2.32, 2.32, 2.32, 2.32, 2.32]}, "guest's Bader charge, e": -0.72, "guest's Bader volume, Å³": 6.5, "quanta of the guest's vibrations, meV": [41, 97, 97], "relaxation volume, Å³": 9.8, "strain energy of the fixed cell, eV": 0.08, "atoms around the guest (x y z from it, Å)": "Ta -1.66 -0.96 0.00; Ta 0.00 1.91 0.00; Ta 1.66 -0.96 0.00; N 1.54 0.89 -1.49; N 1.54 0.89 1.49; N 0.00 -1.78 -1.49; N 0.00 -1.78 1.49; N -1.54 0.89 -1.49; N -1.54 0.89 1.49; Ta -1.47 -0.85 -2.89; Ta -1.47 -0.85 2.89; Ta 0.00 1.70 -2.89; Ta 0.00 1.70 2.89; Ta 1.47 -0.85 -2.89; Ta 1.47 -0.85 2.89; Ta 0.00 -3.41 0.00; Ta -2.95 1.71 0.00; Ta 2.95 1.71 0.00"}, "the highest saddle for travel along [0 0 1], in r²SCAN": {"on a hop in which": "the guest moves 2.89 Å", "form": "The guest lies 1.7 Å from the nearest site, which is one of N.", "guest's nearest atoms' distances, Å": {"N": [2.01, 2.01, 2.01], "Ta": [2.26, 2.26, 2.26, 2.26, 2.26, 2.26]}, "guest's Bader charge, e": -0.86, "guest's Bader volume, Å³": 6.6, "quanta of the guest's vibrations across the path, meV": [79, 79], "relaxation volume, Å³": 8.5, "strain energy of the fixed cell, eV": 0.06, "atoms around the guest (x y z from it, Å)": "N 1.74 1.00 0.00; N 0.00 -2.01 0.00; N -1.74 1.00 0.00; Ta -1.52 -0.88 -1.43; Ta -1.52 -0.88 1.43; Ta 0.00 1.75 -1.43; Ta 0.00 1.75 1.43; Ta 1.52 -0.88 -1.43; Ta 1.52 -0.88 1.43; N 1.48 0.85 -2.86; N 1.48 0.85 2.86; N 0.00 -1.71 -2.86; N 0.00 -1.71 2.86; N -1.48 0.85 -2.86; N -1.48 0.85 2.86; N -2.96 -1.71 0.00; N 2.96 -1.71 0.00; N 0.00 3.42 0.00"}, "the highest saddle for travel in all three dimensions, in r²SCAN": {"on a hop in which": "the guest moves 1.95 Å and an atom of N moves 1.38 Å", "form": "The guest lies 1.11 Å from the nearest site, which is one of N. Site with no atom of its own within 0.7 Å: N (1.1 Å from the guest). An atom of N (1.9 Å from the guest) lies off the sites, or shares one.", "guest's nearest atoms' distances, Å": {"N": [1.9, 2.11, 2.37], "Ta": [1.98, 1.98, 2.36, 2.36]}, "guest's Bader charge, e": -0.8, "guest's Bader volume, Å³": 6.8, "quanta of the guest's vibrations across the path, meV": [59, 86], "relaxation volume, Å³": 11.4, "strain energy of the fixed cell, eV": 0.11, "atoms around the guest (x y z from it, Å)": "N 1.90 -0.06 0.00; Ta -0.51 1.14 -1.53; Ta -0.51 1.14 1.53; N -2.09 0.28 0.00; Ta 1.14 -1.47 -1.45; Ta 1.14 -1.47 1.45; N -0.38 -2.34 0.00; Ta -1.88 -1.45 -1.45; Ta -1.88 -1.45 1.45; N -0.42 2.77 0.00; N 1.09 0.23 -2.88; N 1.09 0.23 2.88; Ta 2.62 1.08 -1.46; Ta 2.62 1.08 1.46; N -1.89 0.25 -2.92; N -1.89 0.25 2.92"}, "path": {"about": "These hops can be repeated without end, with any steps between forms that differ by under 0.35 Å, which are taken to have no barrier and aren't listed. Energies here are r²SCAN's with the quicker settings, which can be 0.1 eV or more off, over form A, which is the lowest. A form with no energy wasn't fully relaxed in DFT, and its shape may be a learned potential's.", "forms": {"A": {"energy, eV": 0.0, "form": "The guest lies 1.7 Å from the nearest site, which is one of Ta.", "guest's nearest atoms' distances, Å": {"Ta": [1.91, 1.91, 1.91], "N": [2.32, 2.32, 2.32, 2.32, 2.32, 2.32]}}}, "hops": [{"from": "A", "to": "A", "in which": "the guest moves 2.89 Å", "top, eV": 3.82}]}, "notes_on_the_results": {"doubts": ["So high a barrier has many rival paths, and may be too high."]}, "run_times": ["a perfect crystal, relaxed in r²SCAN in VASP, 3 runs (1 to 2 atoms): 60 to 240 s each on 32 vCPUs (AMD EPYC, Intel Xeon).", "a perfect crystal, relaxed in PBEsol in VASP, 2 runs (1 to 2 atoms): 65 to 66 s each on 32 vCPUs (AMD EPYC, Intel Xeon).", "a perfect crystal, relaxed in RPBE in VASP, 2 runs (1 to 2 atoms): 53 to 106 s each on 32 vCPUs (AMD EPYC).", "a perfect crystal, relaxed in r²SCAN+rVV10 in VASP, 2 runs (1 to 2 atoms): 73 to 127 s each on 32 vCPUs (AMD EPYC).", "a reference gas, relaxed in r²SCAN in VASP, with its vibrations, 4 runs (2 atoms): 197 to 355 s each on 16 vCPUs (AMD EPYC, Intel Xeon).", "a reference gas, relaxed in PBEsol in VASP, with its vibrations, 4 runs (2 atoms): 131 to 195 s each on 16 vCPUs (AMD EPYC, Intel Xeon).", "a reference gas, relaxed in RPBE in VASP, with its vibrations, 4 runs (2 atoms): 90 to 185 s each on 16 vCPUs (AMD EPYC).", "a reference gas, relaxed in r²SCAN+rVV10 in VASP, with its vibrations, 4 runs (2 atoms): 550 to 1,448 s each on 16 vCPUs (AMD EPYC).", "single points in r²SCAN and r²SCAN+rVV10 in VASP, with Bader charges by critic2, and r²SCAN's levels on the fine mesh, 4 runs (128 to 129 atoms): 2,239 to 4,158 s each on 32 vCPUs (AMD EPYC, Intel Xeon).", "a PBEsol single point in VASP, on the coarse mesh, 4 runs (128 to 129 atoms): 675 to 919 s each on 16 vCPUs (AMD EPYC).", "a RPBE single point in VASP, on the coarse mesh, 4 runs (128 to 129 atoms): 868 to 1,712 s each on 16 vCPUs (AMD EPYC).", "a search for forms and paths with the learned potential PET-OMat-S 1.0, which only proposes structures (129 atoms): 542 s on 8 vCPUs (AMD EPYC).", "a search for forms and paths with the learned potential PET-MAD-S 1.6, which only proposes structures (129 atoms): 790 s on 8 vCPUs (AMD EPYC).", "the choice of the next runs, with any further paths from the learned potential PET-OMat-S 1.0, 5 runs: 2 to 24 s each on 4 vCPUs (AMD EPYC).", "a r²SCAN single point in VASP, to screen a proposed structure, 11 runs (129 atoms): 706 to 1,102 s each on 16 vCPUs (AMD EPYC, Intel Xeon).", "a r²SCAN relaxation in VASP, with the guest's force constants (129 atoms): 2,486 s on 32 vCPUs (AMD EPYC).", "a r²SCAN search for a saddle in VASP, with the guest's force constants and a descent to its ends, 3 runs (129 atoms): 1,969 to 13,305 s each on 32 vCPUs (AMD EPYC, Intel Xeon).", "PBEsol single points in VASP, with and without spin, 2 runs (129 atoms): 1,301 to 1,715 s each on 16 vCPUs (AMD EPYC, Intel Xeon)."]}